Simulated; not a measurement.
{"formula": "Ba6(Te2O6)(TeO3)2Cl4", "space_group": "C2/m", "property": "Bader charges", "method": {"name": "r²SCAN, with Bader's analysis of the density", "program": "our DFT code", "known_error": "In our tests on over 100 crystals, our DFT code's and VASP's mean charges of an element differed by 0.01 e in the median, and by about 0.3 e at most, in perchlorates, where our DFT code's match a calculation with all the electrons."}, "notes": ["A Bader charge is not an oxidation state: in a salt it's usually smaller, and in an alloy it also counts how the atoms share the space.", "Our own script averages the atoms' charges, and gives any maximum of the density on a bond between two like atoms of a non-metal or metalloid to those atoms.", "The values leave out spin–orbit coupling.", "The remaining notes are on the crystal's structure and ground state.", "The gap in r²SCAN is typically 20 to 30% too narrow, by our tests."], "structure": {"cell": {"a": 17.141, "b": 5.888, "c": 11.465, "beta": 104.69}, "sites": [["Ba", "4i", 0.01, 0, 0.1917], ["Ba", "4i", 0.2595, 0, 0.1959], ["Ba", "4i", 0.3407, 0, 0.6036], ["Te", "4i", 0.1253, 0, 0.5835], ["Te", "4i", 0.3997, 0, 0.9437], ["Cl", "4i", 0.1842, 0, 0.9002], ["Cl", "4i", 0.4624, 0, 0.2901], ["O", "4g", 0, 0.2936, 0], ["O", "4i", 0.099, 0, 0.4156], ["O", "8j", 0.1313, 0.2739, 0.1787], ["O", "8j", 0.2, 0.2371, 0.6067]], "relaxed_in": "r²SCAN", "starting_structure": "a guess, made by putting other elements into another crystal's structure, and relaxing or resizing it with learned potentials"}, "values": {"mean_charges_e": {"Ba": 1.64, "Te": 2.25, "Cl": -0.83, "O": -1.29}, "mean_basin_volumes_Å3": {"Ba": 24.9, "Te": 20.9, "Cl": 33.6, "O": 16.0}}, "ground_state": {"method": "r²SCAN", "program": "our DFT code", "energy_above_hull_meV_per_atom": 0, "magnetic_order": "none"}, "run_times": {"this_property": ["Our DFT code, r²SCAN single point with Bader charges (26 atoms, 80 k-points): 26 s on 16 vCPUs (Intel Xeon)."]}}